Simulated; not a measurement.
{"series": "Ordered monolayers: R = butyl; Si(111), with one H on each top Si atom; 5.21 molecules per nm²", "what_changes": "the head", "about": "These values are gathered from the members' own records, and the series may have further members that aren't given here. A pair of members is compared in the methods that have both. The methods disagree on it if two put it in opposite orders, each by more than any stated margin, and it's otherwise too close to tell if one is within that margin. Signs are counted likewise. A percentage is null where the mean size is within the margin. Agreement between methods doesn't show that they're right.", "quantities": [{"quantity": "the energy of the equation, per molecule, in eV", "methods_and_checks": ["Plane-wave PAW DFT in VASP 6.6.1, at 0 K with no vibrations. rev-vdW-DF2 relaxed the structures, and r²SCAN+rVV10, optB88-vdW and BEEF-vdW are single points on those. These calculations missed our marks against measured monolayers, as their changes of work function are off by 69 to 87%, mostly too negative, and their energies are unchecked. A second, harder search of 55 random layers found a packing over 0.1 eV lower for 3 of them, by up to 0.3 eV (16%). It moved their changes of work function, which depend strongly on the packing, by about 0.14 eV (12%) on average, and by up to 1.6 eV."], "members": [{"member": "Si–H* + R–CH=CH₂ → Si–CH₂CH₂R*", "rev-vdW-DF2": -1.64, "r²SCAN+rVV10": -1.74, "optB88-vdW": -1.79, "BEEF-vdW": -1.23}, {"member": "Si–H* + R–C≡CH → Si–CH=CHR*", "rev-vdW-DF2": -2.35, "r²SCAN+rVV10": -2.45, "optB88-vdW": -2.49, "BEEF-vdW": -2.02}], "agreement": {"margin": 0.1, "all methods": {"on_each_member's_sign": {"agree": 2, "disagree": 0}, "on_each_pair's_order": {"agree": 1, "disagree": 0}}, "r²SCAN+rVV10 against rev-vdW-DF2": {"on_each_member's_sign": {"agree": 2, "disagree": 0}, "on_each_pair's_order": {"agree": 1, "disagree": 0}, "mean_difference": -0.1, "mean_absolute_difference_as_percent_of_the_mean_size": 5.0, "mean_absolute_difference_in_changes_between_members_as_percent_of_their_mean_size": 0.0}, "optB88-vdW against rev-vdW-DF2": {"on_each_member's_sign": {"agree": 2, "disagree": 0}, "on_each_pair's_order": {"agree": 1, "disagree": 0}, "mean_difference": -0.145, "mean_absolute_difference_as_percent_of_the_mean_size": 7.3, "mean_absolute_difference_in_changes_between_members_as_percent_of_their_mean_size": 1.4}, "BEEF-vdW against rev-vdW-DF2": {"on_each_member's_sign": {"agree": 2, "disagree": 0}, "on_each_pair's_order": {"agree": 1, "disagree": 0}, "mean_difference": 0.37, "mean_absolute_difference_as_percent_of_the_mean_size": 18.5, "mean_absolute_difference_in_changes_between_members_as_percent_of_their_mean_size": 11.3}}}, {"quantity": "the change of work function, in eV", "methods_and_checks": ["Plane-wave PAW DFT in VASP 6.6.1, at 0 K with no vibrations. rev-vdW-DF2 relaxed the structures, and r²SCAN+rVV10, optB88-vdW and BEEF-vdW are single points on those. These calculations missed our marks against measured monolayers, as their changes of work function are off by 69 to 87%, mostly too negative, and their energies are unchecked. A second, harder search of 55 random layers found a packing over 0.1 eV lower for 3 of them, by up to 0.3 eV (16%). It moved their changes of work function, which depend strongly on the packing, by about 0.14 eV (12%) on average, and by up to 1.6 eV."], "members": [{"member": "Si–H* + R–CH=CH₂ → Si–CH₂CH₂R*", "rev-vdW-DF2": -0.92, "r²SCAN+rVV10": -0.92, "optB88-vdW": -0.92, "BEEF-vdW": -0.92}, {"member": "Si–H* + R–C≡CH → Si–CH=CHR*", "rev-vdW-DF2": -1.17, "r²SCAN+rVV10": -1.19, "optB88-vdW": -1.16, "BEEF-vdW": -1.17}], "agreement": {"margin": 0.3, "all methods": {"on_each_member's_sign": {"agree": 2, "disagree": 0}, "on_each_pair's_order": {"agree": 0, "disagree": 0, "too_close_to_tell": 1}}, "r²SCAN+rVV10 against rev-vdW-DF2": {"on_each_member's_sign": {"agree": 2, "disagree": 0}, "on_each_pair's_order": {"agree": 0, "disagree": 0, "too_close_to_tell": 1}, "mean_difference": -0.01, "mean_absolute_difference_as_percent_of_the_mean_size": 1.0, "mean_absolute_difference_in_changes_between_members_as_percent_of_their_mean_size": null}, "optB88-vdW against rev-vdW-DF2": {"on_each_member's_sign": {"agree": 2, "disagree": 0}, "on_each_pair's_order": {"agree": 0, "disagree": 0, "too_close_to_tell": 1}, "mean_difference": 0.005, "mean_absolute_difference_as_percent_of_the_mean_size": 0.5, "mean_absolute_difference_in_changes_between_members_as_percent_of_their_mean_size": null}, "BEEF-vdW against rev-vdW-DF2": {"on_each_member's_sign": {"agree": 2, "disagree": 0}, "on_each_pair's_order": {"agree": 0, "disagree": 0, "too_close_to_tell": 1}, "mean_difference": 0.0, "mean_absolute_difference_as_percent_of_the_mean_size": 0.0, "mean_absolute_difference_in_changes_between_members_as_percent_of_their_mean_size": null}}}]}